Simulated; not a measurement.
{"series": "Wet etching by HO₂⁻, as an oxidant, with 4 further water molecules: M(OH)₂ with two M′H₃ groups, one of which leaves", "what_changes": "the elements M and M′", "about": "These values are gathered from the members' own records, and the series may have further members that aren't given here. A pair of members is compared in the methods that have both. The methods disagree on it if two put it in opposite orders, each by more than any stated margin, and it's otherwise too close to tell if one is within that margin. Signs are counted likewise. A percentage is null where the mean size is within the margin. Agreement between methods doesn't show that they're right.", "quantities": [{"quantity": "the free-energy barrier at 25 °C, in kJ/mol, as the largest rise from the separate reactants, their complex or an intermediate", "methods_and_checks": ["Each cluster is a free molecule, whose name gives the bond that breaks after a dash, or as atoms 1 and 2 of its SMILES, and one step's rate isn't a film's etch rate. The functionals' values are def2-TZVPD single points by PySCF 2.15.1, in SMD water unless another continuum is named, on B3LYP-D4's structures, which a learned potential proposed, and with B3LYP-D4's vibrations. Any CCSD(T) is Psi4 1.11's DLPNO, with MP2's correction to the basis limit and ωB97M-V's solvation. The separate reactants are the cluster alone, and the etchant with its waters, each at 1 mol/L but for water, which is pure. Every method's barrier is along the path whose top is the lowest found by ωB97M-V, though it may start from a minimum beside that path, and every method's highest free energy is on that same path, which needn't be the lowest by the other methods. These calculations missed their check against measurements. ωB97M-V's barriers are 13 kJ/mol (17%) off on average for molecules in water, and order 49 of 53 clearly different pairs rightly, but its differences are about as far off as the measured ones are large. Against films' etch rates it's 27 kJ/mol (30%) off for Si, Ge and their compounds, and 44 (54%) too low for metals' oxides. It orders only 24 of 35 clear pairs of films rightly, and wrongly makes nitride faster than silica in dilute HF, and Ge slower than Si in H₂O₂.", "In our oxidations by peroxides, ωB97M-V is on average 14 kJ/mol (about 12% of the barrier) above CCSD(T) at 100 highest saddles whose O–O is over 1.7 Å, by up to 49, but on average level with it at 292 shorter ones. So a barrier with a long O–O is probably too high, and its choice between two mechanisms with unlike O–O lengths is unreliable.", "The products' complex is the lowest oxidised form that was found, which may lie further steps beyond the last saddle."], "members": [{"member": "Si(SiH₃)(OH)₂–SiH₃", "note": "Oxidation in several steps.", "ωB97M-V": 31.4, "PBE0-D3(BJ)": 42.0, "r²SCAN-D4": 34.9, "LC-ωPBE-D3(BJ)": 59.3, "ωB97M-V in C-PCM": 28.6}, {"member": "Si(GeH₃)(OH)₂–GeH₃", "note": "Oxidation in several steps.", "ωB97M-V": 38.3, "PBE0-D3(BJ)": 45.4, "r²SCAN-D4": 39.2, "LC-ωPBE-D3(BJ)": 68.6, "ωB97M-V in C-PCM": 36.0}, {"member": "Ge(SiH₃)(OH)₂–SiH₃", "note": "Oxidation in several steps.", "ωB97M-V": 36.3, "PBE0-D3(BJ)": 37.4, "r²SCAN-D4": 33.0, "LC-ωPBE-D3(BJ)": 68.2, "ωB97M-V in C-PCM": 25.1}], "agreement": {"margin": 4.0, "all methods": {"on_each_member's_sign": {"agree": 3, "disagree": 0}, "on_each_pair's_order": {"agree": 0, "disagree": 1, "too_close_to_tell": 2}}, "PBE0-D3(BJ) against ωB97M-V": {"on_each_member's_sign": {"agree": 3, "disagree": 0}, "on_each_pair's_order": {"agree": 0, "disagree": 1, "too_close_to_tell": 2}, "mean_difference": 6.27, "mean_absolute_difference_as_percent_of_the_mean_size": 17.7, "mean_absolute_difference_in_changes_between_members_as_percent_of_their_mean_size": 137.7}, "r²SCAN-D4 against ωB97M-V": {"on_each_member's_sign": {"agree": 3, "disagree": 0}, "on_each_pair's_order": {"agree": 1, "disagree": 0, "too_close_to_tell": 2}, "mean_difference": 0.367, "mean_absolute_difference_as_percent_of_the_mean_size": 7.3, "mean_absolute_difference_in_changes_between_members_as_percent_of_their_mean_size": 98.6}, "LC-ωPBE-D3(BJ) against ωB97M-V": {"on_each_member's_sign": {"agree": 3, "disagree": 0}, "on_each_pair's_order": {"agree": 2, "disagree": 0, "too_close_to_tell": 1}, "mean_difference": 30.0, "mean_absolute_difference_as_percent_of_the_mean_size": 85.0, "mean_absolute_difference_in_changes_between_members_as_percent_of_their_mean_size": 58.0}, "ωB97M-V in C-PCM against ωB97M-V": {"on_each_member's_sign": {"agree": 3, "disagree": 0}, "on_each_pair's_order": {"agree": 1, "disagree": 0, "too_close_to_tell": 2}, "mean_difference": -5.43, "mean_absolute_difference_as_percent_of_the_mean_size": 15.4, "mean_absolute_difference_in_changes_between_members_as_percent_of_their_mean_size": 129.0}}}, {"quantity": "the path's highest free energy above the separate reactants at 25 °C, in kJ/mol", "methods_and_checks": ["Each cluster is a free molecule, whose name gives the bond that breaks after a dash, or as atoms 1 and 2 of its SMILES, and one step's rate isn't a film's etch rate. The functionals' values are def2-TZVPD single points by PySCF 2.15.1, in SMD water unless another continuum is named, on B3LYP-D4's structures, which a learned potential proposed, and with B3LYP-D4's vibrations. Any CCSD(T) is Psi4 1.11's DLPNO, with MP2's correction to the basis limit and ωB97M-V's solvation. The separate reactants are the cluster alone, and the etchant with its waters, each at 1 mol/L but for water, which is pure. Every method's barrier is along the path whose top is the lowest found by ωB97M-V, though it may start from a minimum beside that path, and every method's highest free energy is on that same path, which needn't be the lowest by the other methods. These calculations missed their check against measurements. ωB97M-V's barriers are 13 kJ/mol (17%) off on average for molecules in water, and order 49 of 53 clearly different pairs rightly, but its differences are about as far off as the measured ones are large. Against films' etch rates it's 27 kJ/mol (30%) off for Si, Ge and their compounds, and 44 (54%) too low for metals' oxides. It orders only 24 of 35 clear pairs of films rightly, and wrongly makes nitride faster than silica in dilute HF, and Ge slower than Si in H₂O₂.", "In our oxidations by peroxides, ωB97M-V is on average 14 kJ/mol (about 12% of the barrier) above CCSD(T) at 100 highest saddles whose O–O is over 1.7 Å, by up to 49, but on average level with it at 292 shorter ones. So a barrier with a long O–O is probably too high, and its choice between two mechanisms with unlike O–O lengths is unreliable.", "The products' complex is the lowest oxidised form that was found, which may lie further steps beyond the last saddle."], "members": [{"member": "Si(SiH₃)(OH)₂–SiH₃", "ωB97M-V": 31.4, "PBE0-D3(BJ)": 34.6, "r²SCAN-D4": 27.4, "LC-ωPBE-D3(BJ)": 59.3, "ωB97M-V in C-PCM": 21.7}, {"member": "Si(GeH₃)(OH)₂–GeH₃", "ωB97M-V": 38.3, "PBE0-D3(BJ)": 40.0, "r²SCAN-D4": 32.6, "LC-ωPBE-D3(BJ)": 68.6, "ωB97M-V in C-PCM": 28.2}, {"member": "Ge(SiH₃)(OH)₂–SiH₃", "ωB97M-V": 36.3, "PBE0-D3(BJ)": 37.4, "r²SCAN-D4": 33.0, "LC-ωPBE-D3(BJ)": 68.2, "ωB97M-V in C-PCM": 25.1}], "agreement": {"margin": 4.0, "all methods": {"on_each_member's_sign": {"agree": 3, "disagree": 0}, "on_each_pair's_order": {"agree": 1, "disagree": 0, "too_close_to_tell": 2}}, "PBE0-D3(BJ) against ωB97M-V": {"on_each_member's_sign": {"agree": 3, "disagree": 0}, "on_each_pair's_order": {"agree": 1, "disagree": 0, "too_close_to_tell": 2}, "mean_difference": 2.0, "mean_absolute_difference_as_percent_of_the_mean_size": 5.7, "mean_absolute_difference_in_changes_between_members_as_percent_of_their_mean_size": 30.4}, "r²SCAN-D4 against ωB97M-V": {"on_each_member's_sign": {"agree": 3, "disagree": 0}, "on_each_pair's_order": {"agree": 2, "disagree": 0, "too_close_to_tell": 1}, "mean_difference": -4.33, "mean_absolute_difference_as_percent_of_the_mean_size": 12.3, "mean_absolute_difference_in_changes_between_members_as_percent_of_their_mean_size": 34.8}, "LC-ωPBE-D3(BJ) against ωB97M-V": {"on_each_member's_sign": {"agree": 3, "disagree": 0}, "on_each_pair's_order": {"agree": 2, "disagree": 0, "too_close_to_tell": 1}, "mean_difference": 30.0, "mean_absolute_difference_as_percent_of_the_mean_size": 85.0, "mean_absolute_difference_in_changes_between_members_as_percent_of_their_mean_size": 58.0}, "ωB97M-V in C-PCM against ωB97M-V": {"on_each_member's_sign": {"agree": 3, "disagree": 0}, "on_each_pair's_order": {"agree": 1, "disagree": 0, "too_close_to_tell": 2}, "mean_difference": -10.3, "mean_absolute_difference_as_percent_of_the_mean_size": 29.2, "mean_absolute_difference_in_changes_between_members_as_percent_of_their_mean_size": 21.7}}}]}